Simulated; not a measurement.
{"material": "Pm-3m PrMg(110) on P2₁/m In₆S₇(101)", "family": "metals on semiconductors and insulators", "design": {"substrate": "In6S7", "film": "PrMg", "fit": 1}, "method": "One abrupt interface between two stoichiometric slabs in vacuum, at 0 K, with the film strained to the substrate. Indices are on the axes of each space group's standard setting. Each crystal was relaxed beforehand in r²SCAN+rVV10 in VASP. The learned potential PET-MAD ranked its faces and endings, and with D3 chose the arrangement, and but for magnetic metals and some other magnets set the film's thinning and inner displacements and each slab's far face, which DFT holds as they are. r²SCAN+rVV10 in our DFT code (PAW, 480 eV, dipole correction) relaxed up to 6 Å on each side of the interface, and the same atoms of each slab alone, for up to three pairs of endings. The values are those of the pair with the highest work of separation less the cost of its two cuts, which is the potential's less what the bare slabs gain in DFT. Band edges are those of the unstrained bulk crystals in HSE06, plus any spin–orbit shift from r²SCAN in VASP, lined up by the atoms' potentials in each slab's middle, and followed to the interface along any field there.", "check_against_measurements": {"summary": "The barriers were compared with published measurements on 249 pairs, whatever face was measured and with a pair's two barriers related by its measured gap, and were 0.45 eV off for electrons and 0.53 for holes (root mean square), with the largest misses on wide gaps. Their differences between two substrates under one metal beat predicting none, though for electrons only narrowly without the gaps of over 5 eV, but those between two metals on one substrate didn't: they were 0.44 eV off against 0.38, though 70% of those measured at 0.2 eV or more had the right sign. The works were compared with those of 62 pairs, mostly from liquid drops on ceramics or glass and then raised by 28% (the median by which the solid metals' calculated surface energies exceed their liquids' measured surface tensions), and were 0.76 J/m² too high on average, most of all on nitrides, SiC and diamond, and their differences were worse than predicting none (1.04 against 0.54 J/m²). The dipole is unchecked. Where two metals' barriers were calculated to differ by 0.65 eV or more, the measured difference was typically a third of that, so a ranking of metals is the calculation's, and may not hold in real contacts. The 25 electron barriers that were calculated at 0.6 eV or less, with 1.5 eV or more for holes, were 0.5 eV too low on average. About a fifth of the library was added after this comparison: most of its magnets, ordered alloys and semimetals, every crystal of over 24 atoms, and those with Pr, Nd or a noble gas. Eleven electron barriers with those metals, seven of them Cr's, were then 0.77 eV off, or 0.43 without Cr on BN, which was 2.2 eV too low. Three more were stopped unfinished.", "properties": {"electron barrier": {"bar": "missed, with an error in a change of substrate of 0.63 eV, against a bar of 0.40 and 1.31 for predicting no change", "least_change_taken_as_resolved": "0.65 eV"}, "hole barrier": {"bar": "missed, with an error in a change of substrate of 0.80 eV, against a bar of 0.40 and 1.71 for predicting no change", "least_change_taken_as_resolved": "0.8 eV"}}, "failed": {"a barrier's change between two metals on one substrate": "an error of 0.44 eV, against a bar of 0.40 and 0.38 for predicting no change", "work of separation": "an error in a change of 1.04 J/m², against a bar of 0.45 and 0.54 for predicting no change"}}, "known_limit": "Against measurements of liquid metals on crystals with a gap, this method's works of separation did worse than predicting no change. They are those of ideal, clean faces, and can be many times the measured ones, above all on diamond, SiC and nitrides.", "warnings": ["The 4f electrons of Pr are held in the core, as for a trivalent atom, by pslibrary's PAW files with an added f projector that was set by agreement with VASP.", "Only those faces of In₆S₇ that have small cells were tried, so it may have one of lower energy.", "Nothing tests how far the two crystals would react in time, or whether this interface could be grown. Other faces, endings or oxygen contents can give very different values."], "caution": "Some of these results are doubtful; see the notes after them.", "substrate": {"formula": "In6S7", "space_group": "P2_1/m", "lattice_lengths_A": [9.13, 3.886, 17.212], "face": "(101)", "cells_in_the_ending": 1, "outer_planes_before_relaxing": "InS, S₂ at 1.0 Å, In₂ at 1.4 Å, In at 1.8 Å (the cut goes through a plane of In₂S₂, and leaves it partly filled, with InS)", "on_the_relaxed_bare_face": "each element's outermost atom lies at a depth of 0.0 Å for S and 0.6 Å for In", "hse06_gap_eV": 0.71, "r2scan_rvv10_gap_without_spin_orbit_coupling_eV": 0.34, "spin_orbit_coupling_included": true, "bare_ionisation_energy_eV": 5.18, "bare_electron_affinity_eV": 4.47}, "film": {"formula": "PrMg", "space_group": "Pm-3m", "lattice_lengths_A": [3.909, 3.909, 3.909], "face": "(110)", "cells_in_the_ending": 1, "outer_planes_before_relaxing": "PrMg, PrMg at 2.8 Å", "on_the_relaxed_bare_face": "each element's outermost atom lies at a depth of 0.0 Å for Pr and 0.4 Å for Mg", "note": "The lattice lengths are the unstrained crystal's, and the bare levels the strained film's.", "bare_work_function_eV": 3.3}, "fit": "4 cells of PrMg(110) on 1 of In₆S₇(101), with [001] along [010], in 81.9 Å² and 144 atoms; the film is strained by −0.6% and −4.7% in the plane and +0.8% along its normal", "values": {"electron_barrier_eV": -0.09, "hole_barrier_eV": 0.8, "work_of_separation_J_per_m2": 1.83, "shortest_distance_across_A": 2.55, "interface_dipole_eV": -1.08}, "standard_errors": {"electron_barrier_eV": 0.2, "hole_barrier_eV": 0.2, "interface_dipole_eV": 0.2}, "definitions": {"electron_barrier_eV": "The substrate's conduction edge less the Fermi level.", "hole_barrier_eV": "The Fermi level less the substrate's valence edge.", "work_of_separation_J_per_m2": "The energy to part the interface into two relaxed slabs, with the film still strained.", "shortest_distance_across_A": "The shortest distance between an atom of the substrate and one of the film.", "interface_dipole_eV": "How far joining raises the film's levels against the substrate's, from where a common vacuum level puts them.", "standard_errors": "Rough allowances for tied endings, a field in a slab, charge in r²SCAN's bands or a semimetal's gap on the k-mesh. They aren't statistical, and leave out the method's own error."}, "search": ["the learned potential PET-MAD, with D3's dispersion, relaxed 32 placings, and has a work of separation of 1.86 J/m² for this one", "In₆S₇ ends, before relaxing and in one cell of its face, in InS, S₂ at 1.0 Å, In₂ at 1.4 Å, In at 1.8 Å (the cut goes through a plane of In₂S₂, and leaves it partly filled, with InS)", "PrMg ends, before relaxing and in one cell of its face, in PrMg, PrMg at 2.8 Å", "the potential has no spin, and was given La in place of Pr"], "other_endings": [], "bonding": "shortest distance across 2.55 Å (Mg–S, the film's atom first); contacts within 1.17 times their covalent radii and 0.7 Å of both atoms' shortest: Mg–S 4.9 per nm² at 2.55–2.73 Å, Pr–S 11.0 per nm² at 2.80–3.05 Å, Mg–In 2.4 per nm² at 2.84–3.22 Å, Pr–In 7.3 per nm² at 3.16–3.37 Å", "structure": {"cell_A": [[3.886, 0.0, 0.0], [0.0, 21.082, 0.0], [0.0, 0.0, 56.0]], "symbols": "In S S S In In In S S In In S S S S In In S S In In In S S S In In S S S In In In S S In In S S S S In In S S In In In S S S In In S S S In In In S S In In S S S S In In S S In In In S S S In In S S S In In In S S In In S S S S In In S S In In In S S S In Pr Mg Pr Mg Pr Mg Pr Mg Pr Mg Pr Mg Pr Mg Pr Mg Pr Mg Pr Mg Pr Mg Pr Mg Pr Mg Pr Mg Pr Mg Pr Mg Pr Mg Pr Mg Pr Mg Pr Mg", "substrate_atoms": 104, "positions_from_the_learned_potential_A": [[3.01, 12.64, 7.65], [1.07, 14.09, 7.07], [2.38, 20.19, 7.28], [2.94, 7.62, 8.03], [2.95, 10.03, 8.48], [0.43, 19.17, 8.35], [0.89, 1.82, 8.68], [3.17, 16.93, 8.96], [0.99, 4.72, 9.5], [1.08, 15.17, 9.49], [0.99, 7.29, 9.74], [1.0, 9.97, 10.12], [3.01, 13.55, 10.16], [0.88, 19.56, 10.82], [2.9, 1.77, 11.07], [2.92, 4.44, 11.21], [2.84, 18.01, 11.41], [2.93, 7.06, 11.62], [1.17, 16.05, 11.98], [2.94, 10.32, 12.41], [2.91, 14.19, 12.67], [0.97, 1.66, 12.79], [0.97, 4.18, 13.0], [0.97, 12.52, 13.24], [2.91, 18.69, 13.94], [0.97, 20.32, 14.12], [2.91, 7.14, 14.21], [0.97, 8.77, 14.39], [2.91, 14.94, 15.09], [2.91, 2.19, 15.33], [2.91, 4.72, 15.54], [0.97, 13.27, 15.66], [0.97, 17.07, 16.03], [2.91, 11.41, 16.34], [0.97, 20.42, 16.74], [0.97, 9.48, 16.88], [0.97, 1.96, 17.1], [0.97, 4.58, 17.24], [2.91, 7.94, 17.54], [0.97, 14.03, 18.08], [2.91, 17.39, 18.39], [2.91, 20.0, 18.53], [2.91, 12.48, 18.74], [2.91, 1.55, 18.89], [0.97, 10.56, 19.28], [2.91, 4.9, 19.59], [2.91, 8.7, 19.97], [0.97, 17.25, 20.08], [0.97, 19.77, 20.3], [0.97, 7.02, 20.53], [2.91, 13.19, 21.23], [0.97, 14.83, 21.42], [2.91, 1.64, 21.5], [0.97, 3.28, 21.68], [2.91, 9.45, 22.39], [2.91, 17.78, 22.62], [2.91, 20.31, 22.83], [0.97, 7.78, 22.95], [0.97, 11.58, 23.33], [2.91, 5.91, 23.63], [0.97, 14.93, 24.03], [0.97, 3.99, 24.18], [0.97, 17.55, 24.39], [0.97, 20.17, 24.53], [2.91, 2.45, 24.83], [0.97, 8.54, 25.38], [2.91, 11.9, 25.68], [2.91, 14.51, 25.82], [2.91, 6.99, 26.03], [2.91, 17.14, 26.18], [0.97, 5.07, 26.58], [2.91, 20.49, 26.88], [2.91, 3.2, 27.26], [0.97, 11.76, 27.38], [0.97, 14.28, 27.59], [0.97, 1.53, 27.82], [2.91, 7.7, 28.53], [0.97, 9.34, 28.71], [2.91, 17.24, 28.8], [0.97, 18.87, 28.98], [2.91, 3.96, 29.68], [2.91, 12.29, 29.91], [2.91, 14.82, 30.13], [0.97, 2.29, 30.24], [0.97, 6.1, 30.83], [2.92, 0.37, 31.08], [0.97, 9.52, 31.36], [0.97, 19.52, 31.5], [0.97, 12.16, 31.65], [0.97, 14.77, 31.94], [2.91, 18.09, 32.44], [0.98, 3.04, 32.8], [2.91, 6.93, 33.54], [2.91, 9.39, 33.06], [2.92, 1.35, 33.44], [2.92, 11.91, 33.45], [0.98, 21.0, 34.61], [2.93, 14.67, 34.08], [2.92, 18.71, 34.92], [0.97, 7.1, 35.27], [0.98, 9.73, 35.22], [0.98, 16.84, 35.48], [2.92, 2.82, 36.44], [0.97, 4.2, 35.03], [2.92, 5.52, 48.93], [0.98, 2.88, 48.62], [2.92, 2.9, 45.95], [0.98, 5.53, 46.18], [2.92, 5.53, 43.21], [0.98, 2.89, 43.21], [2.92, 2.78, 40.67], [0.98, 5.42, 40.27], [2.92, 5.55, 37.49], [0.98, 2.75, 38.09], [2.92, 0.25, 48.93], [0.98, 18.7, 48.62], [2.92, 18.71, 45.95], [0.98, 0.26, 46.18], [2.92, 0.26, 43.21], [0.98, 18.71, 43.21], [2.92, 18.62, 40.43], [0.98, 0.19, 39.95], [2.92, 0.09, 36.97], [0.98, 18.45, 37.66], [2.92, 16.06, 48.93], [0.98, 13.42, 48.62], [2.92, 13.44, 45.95], [0.98, 16.07, 46.18], [2.92, 16.07, 43.21], [0.98, 13.44, 43.21], [2.92, 13.33, 40.64], [0.98, 15.95, 40.14], [2.92, 15.79, 37.24], [0.98, 13.35, 38.13], [2.92, 10.79, 48.93], [0.98, 8.15, 48.62], [2.92, 8.17, 45.95], [0.98, 10.8, 46.18], [2.92, 10.8, 43.21], [0.98, 8.17, 43.21], [2.92, 8.16, 40.46], [0.98, 10.79, 39.8], [2.92, 11.33, 36.44], [0.98, 8.53, 37.72]], "relaxed_positions_A": [[3.01, 12.64, 7.65], [1.07, 14.09, 7.07], [2.38, 20.19, 7.28], [2.94, 7.62, 8.03], [2.95, 10.03, 8.48], [0.43, 19.17, 8.35], [0.89, 1.82, 8.68], [3.17, 16.93, 8.96], [0.99, 4.72, 9.5], [1.08, 15.17, 9.49], [0.99, 7.29, 9.74], [1.0, 9.97, 10.12], [3.01, 13.55, 10.16], [0.88, 19.56, 10.82], [2.9, 1.77, 11.07], [2.92, 4.44, 11.21], [2.84, 18.01, 11.41], [2.93, 7.06, 11.62], [1.17, 16.05, 11.98], [2.94, 10.32, 12.41], [2.91, 14.19, 12.67], [0.97, 1.66, 12.79], [0.97, 4.18, 13.0], [0.97, 12.52, 13.24], [2.91, 18.69, 13.94], [0.97, 20.32, 14.12], [2.91, 7.14, 14.21], [0.97, 8.77, 14.39], [2.91, 14.94, 15.09], [2.91, 2.19, 15.33], [2.91, 4.72, 15.54], [0.97, 13.27, 15.66], [0.97, 17.07, 16.03], [2.91, 11.41, 16.34], [0.97, 20.42, 16.74], [0.97, 9.48, 16.88], [0.97, 1.96, 17.1], [0.97, 4.58, 17.24], [2.91, 7.94, 17.54], [0.97, 14.03, 18.08], [2.91, 17.39, 18.39], [2.91, 20.0, 18.53], [2.91, 12.48, 18.74], [2.91, 1.55, 18.89], [0.97, 10.56, 19.28], [2.91, 4.9, 19.59], [2.91, 8.7, 19.97], [0.97, 17.25, 20.08], [0.97, 19.77, 20.3], [0.97, 7.02, 20.53], [2.91, 13.19, 21.23], [0.97, 14.83, 21.42], [2.91, 1.64, 21.5], [0.97, 3.28, 21.68], [2.91, 9.45, 22.39], [2.91, 17.78, 22.62], [2.91, 20.31, 22.83], [0.97, 7.78, 22.95], [0.97, 11.58, 23.33], [2.91, 5.91, 23.63], [0.97, 14.93, 24.03], [0.97, 3.99, 24.18], [0.97, 17.55, 24.39], [0.97, 20.17, 24.53], [2.91, 2.45, 24.83], [0.97, 8.54, 25.38], [2.91, 11.9, 25.68], [2.91, 14.51, 25.82], [2.91, 6.99, 26.03], [2.91, 17.14, 26.18], [0.97, 5.07, 26.58], [2.91, 20.49, 26.88], [2.91, 3.2, 27.26], [0.97, 11.76, 27.38], [0.97, 14.28, 27.59], [0.97, 1.53, 27.82], [2.91, 7.7, 28.53], [0.97, 9.34, 28.71], [2.91, 17.24, 28.8], [0.97, 18.87, 28.98], [2.91, 3.96, 29.68], [2.91, 12.29, 29.91], [2.91, 14.82, 30.13], [0.97, 2.29, 30.24], [0.97, 6.04, 30.79], [2.91, 0.43, 31.1], [0.97, 9.52, 31.31], [0.97, 19.58, 31.53], [0.97, 12.15, 31.64], [0.97, 14.74, 31.91], [2.91, 18.1, 32.37], [0.97, 3.08, 32.85], [2.91, 6.87, 33.4], [2.91, 9.33, 33.01], [2.91, 1.37, 33.48], [2.91, 11.88, 33.42], [0.97, 20.89, 34.52], [2.92, 14.57, 34.15], [2.92, 18.64, 34.88], [0.97, 7.08, 35.18], [0.97, 9.67, 35.12], [0.97, 16.8, 35.42], [2.92, 2.75, 36.26], [0.97, 4.23, 35.06], [2.92, 5.33, 48.83], [0.97, 2.69, 48.52], [2.91, 2.71, 45.86], [0.97, 5.34, 46.08], [2.92, 5.34, 43.11], [0.97, 2.71, 43.11], [2.92, 2.73, 40.54], [0.97, 5.37, 40.21], [2.92, 5.55, 37.47], [0.97, 2.74, 37.92], [2.92, 0.06, 48.83], [0.97, 18.51, 48.52], [2.91, 18.52, 45.86], [0.97, 0.07, 46.08], [2.92, 0.07, 43.11], [0.97, 18.52, 43.11], [2.92, 18.57, 40.3], [0.97, 0.15, 39.84], [2.92, 0.02, 36.86], [0.97, 18.39, 37.58], [2.92, 15.87, 48.83], [0.97, 13.24, 48.52], [2.91, 13.25, 45.86], [0.97, 15.88, 46.08], [2.92, 15.88, 43.11], [0.97, 13.25, 43.11], [2.92, 13.32, 40.5], [0.97, 15.93, 40.08], [2.91, 15.72, 37.22], [0.97, 13.28, 37.98], [2.92, 10.6, 48.83], [0.97, 7.97, 48.52], [2.91, 7.98, 45.86], [0.97, 10.61, 46.08], [2.92, 10.61, 43.11], [0.97, 7.98, 43.11], [2.92, 8.07, 40.35], [0.97, 10.74, 39.74], [2.92, 11.32, 36.36], [0.97, 8.54, 37.61]], "largest_force_eV_per_A": 0.078}, "notes_on_the_results": {"warnings": ["In₆S₇'s bare levels, and so the dipole, are those of its partly filled plane, and may be far from a real surface's. So may the line-up, where the crystals hardly bond.", "The Fermi level has reached r²SCAN's own conduction band, whose carriers hold it back, so the barriers are less sure. The edges are read just behind the relaxed atoms.", "A negative barrier's size isn't reliable, since the edges were corrected after the charge had settled, and the k-mesh misses the band's extremum. It means that there is little or no barrier, and that the other is about the gap.", "The joined cell has rearranged, moving an atom of Pr in PrMg by 1.4 Å, and another search could end elsewhere."]}, "run_times": ["structure search with the learned potential PET-MAD and D3 (144 atoms): 572 s on 16 vCPUs (AMD EPYC).", "r²SCAN+rVV10 potentials and edges of a bulk crystal in our DFT code (26 atoms): 20 s on 16 vCPUs (AMD EPYC).", "HSE06 band edges of a bulk crystal in our DFT code (26 atoms): 10 s on 60 vCPUs (AMD EPYC).", "r²SCAN+rVV10 relaxation of a slab in our DFT code, 3 runs (40 to 144 atoms): 45 to 1,132 s each on 16 vCPUs (AMD EPYC, Intel Xeon).", "r²SCAN+rVV10 single point of a slab in our DFT code (144 atoms): 219 s on 60 vCPUs (Intel Xeon).", "r²SCAN+rVV10 single point of a slab in our DFT code, 2 runs (40 to 104 atoms): 57 to 222 s each on 16 vCPUs (AMD EPYC, Intel Xeon)."]}